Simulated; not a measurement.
{"formula": "La4MgSi3O13", "space_group": "P6_3", "property": "elastic stiffness", "method": {"name": "r²SCAN, from the stresses under strains of about 1% with the atoms relaxed, at 0 K", "program": "dft", "known_error": "In our tests of r²SCAN on semiconductors and insulators without moments, the bulk modulus was typically 6% from the measured one (167 crystals), and the shear modulus 4%, mostly too high (57)."}, "notes": ["The constants are the independent ones, in Voigt's notation, with x along a and y in the plane of a and b.", "The first three moduli are a polycrystal's, as Hill's means of Reuss's and Voigt's bounds, and they give the sound speeds and the Debye temperature. The hydrostatic bulk modulus is a single crystal's, in the limit of zero pressure. The minimum conductivity is Cahill's estimate of what vibrations alone would carry in the same solid fully disordered, at high temperature, and isn't the crystal's.", "An elastically stable crystal can still have unstable vibrations.", "The remaining notes are on the crystal's structure and ground state.", "The gap in r²SCAN is typically 20 to 30% too narrow, by our tests."], "structure": {"cell": {"a": 9.561, "c": 6.989}, "sites": [["La", "2b", "1/3", "2/3", 0], ["La", "6c", 0.015, 0.244, 0.2535], ["Mg", "2b", "1/3", "2/3", 0.4952], ["Si", "6c", 0.0284, 0.4059, 0.7567], ["O", "2a", 0, 0, 0.3274], ["O", "6c", 0.0488, 0.2926, 0.5963], ["O", "6c", 0.1117, 0.38, 0.948], ["O", "6c", 0.1349, 0.5971, 0.707], ["O", "6c", 0.1631, 0.6615, 0.2866]], "relaxed_in": "r²SCAN", "starting_structure": "a guess, made by putting other elements into another crystal's structure, and relaxing or resizing it with learned potentials"}, "values": {"bulk_modulus_GPa": 126, "shear_modulus_GPa": 53.5, "young_modulus_GPa": 141, "poisson_ratio": 0.31, "elastically_stable": true, "elastic_constants_GPa": {"C11": 199, "C12": 86.5, "C13": 82.4, "C33": 238, "C44": 43.8}, "density_g_per_cm3": 5.23, "hydrostatic_bulk_modulus_GPa": 126, "bulk_modulus_bounds_GPa": [126, 127], "shear_modulus_bounds_GPa": [52.5, 54.4], "universal_anisotropy_index": 0.19, "bulk_over_shear_modulus": 2.36, "young_moduli_along_x_y_z_GPa": [151, 151, 191], "linear_compressibilities_along_x_y_z_per_TPa": [2.86, 2.86, 2.22], "longitudinal_sound_speed_km_per_s": 6.14, "transverse_sound_speed_km_per_s": 3.2, "mean_sound_speed_km_per_s": 3.58, "debye_temperature_K": 451, "minimum_lattice_thermal_conductivity_W_per_m_K": 1.3}, "ground_state": {"method": "r²SCAN", "program": "dft", "energy_above_hull_meV_per_atom": 0, "magnetic_order": "none"}, "run_times": {"this_property": ["r²SCAN relaxation in a fixed cell for the elastic constants, 5 runs (42 atoms, 45 k-points): from 20 s to 5.1 min (both of those: 5 steps) on 16 vCPUs, summing to 10 min."]}}